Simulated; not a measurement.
{"material": "P4/nmm SrHCl(001) on F-43m AlSb(100)", "family": "junctions of semiconductors and insulators", "design": {"substrate": "AlSb", "film": "SrHCl", "fit": 1}, "method": "One abrupt interface between two stoichiometric slabs in vacuum, at 0 K, with the film strained to the substrate. Indices are on the axes of each space group's standard setting. Each crystal was relaxed beforehand in r²SCAN+rVV10 in VASP. The learned potential PET-MAD ranked its faces and endings, and with D3 chose the arrangement, and but for magnetic metals and some other magnets set the film's thinning and inner displacements and each slab's far face, which DFT holds as they are. r²SCAN+rVV10 in our DFT code (PAW, 480 eV, dipole correction) relaxed up to 6 Å on each side of the interface, and the same atoms of each slab alone, for up to three pairs of endings. The values are those of the pair with the highest work of separation less the cost of its two cuts, which is the potential's less what the bare slabs gain in DFT. Band edges are those of the unstrained bulk crystals in HSE06, plus any spin–orbit shift from r²SCAN in VASP, lined up by the atoms' potentials in each slab's middle, and followed to the interface along any field there.", "check_against_measurements": {"summary": "The valence offsets were compared with published measurements on 103 pairs, whatever face was measured, and the conduction offsets on 40, many of them derived from measured gaps. They were 0.91 and 0.93 eV off (root mean square). Half of the valence offsets were within 0.38 eV, but 19 missed by over 1 eV, and the worst by 3.9 eV. Sorted afterwards, those with a face that is said to be made neutral by a partly filled plane, or with a warning of a field, did no better than predicting no change, and those with a gap of over 6 eV were about 1.2 eV off. The work and the dipole are unchecked. About a fifth of the library was added after this comparison: most of its magnets, ordered alloys and semimetals, every crystal of over 24 atoms, and those with Pr, Nd or a noble gas.", "properties": {"valence offset": {"bar": "missed, with a mean error in a change of 0.92 eV, against a bar of 0.35 and 1.76 for predicting no change", "least_change_taken_as_resolved": "0.95 eV"}, "conduction offset": {"bar": "missed, with a mean error in a change of 0.70 eV, against a bar of 0.35 and 1.42 for predicting no change", "least_change_taken_as_resolved": "0.95 eV"}}}, "known_limit": "Our DFT code often warns that a k-mesh, which is shifted off Γ, lacks the crystal's symmetry. For 107 bulk crystals with that warning, the HSE06 gaps were within 0.1 eV of VASP's. Its effect on the slabs is untested.", "warnings": ["Nothing tests how far the two crystals would react in time, or whether this interface could be grown. Other faces, endings or oxygen contents can give very different values."], "caution": "Some of these results are doubtful; see the notes after them.", "substrate": {"formula": "AlSb", "space_group": "F-43m", "lattice_lengths_A": [6.165, 6.165, 6.165], "face": "(100)", "cells_in_the_ending": 2, "outer_planes_before_relaxing": "Al, Sb₂ at 1.5 Å", "on_the_relaxed_bare_face": "each element's outermost atom lies at a depth of 0.0 Å for Sb and 0.2 Å for Al", "hse06_gap_eV": 1.55, "r2scan_rvv10_gap_without_spin_orbit_coupling_eV": 1.45, "spin_orbit_coupling_included": true, "bare_ionisation_energy_eV": 5.06, "bare_electron_affinity_eV": 3.51}, "film": {"formula": "SrHCl", "space_group": "P4/nmm", "lattice_lengths_A": [4.085, 4.085, 6.942], "face": "(001)", "cells_in_the_ending": 1, "outer_planes_before_relaxing": "Cl, Sr at 1.0 Å, H₂ at 2.4 Å", "on_the_relaxed_bare_face": "each element's outermost atom lies at a depth of 0.0 Å for Cl, 1.2 Å for Sr and 2.7 Å for H", "note": "The lattice lengths are the unstrained crystal's, and the bare levels the strained film's.", "hse06_gap_eV": 5.04, "r2scan_rvv10_gap_without_spin_orbit_coupling_eV": 4.34, "spin_orbit_coupling_included": true, "bare_ionisation_energy_eV": 7.03, "bare_electron_affinity_eV": 1.99}, "fit": "5 cells of SrHCl(001) on 4 of AlSb(100), with [2-10] along [01-1], in 76.0 Å² and 154 atoms; the film is strained by −4.5% and −4.5% in the plane and +5.4% along its normal", "values": {"valence_offset_eV": -2.25, "conduction_offset_eV": 1.24, "work_of_separation_J_per_m2": 0.17, "shortest_distance_across_A": 3.57, "interface_dipole_eV": -0.28, "alignment": "straddling (type I), with the lower conduction edge in AlSb and the higher valence edge in AlSb"}, "standard_errors": {}, "definitions": {"valence_offset_eV": "The film's valence edge less the substrate's.", "conduction_offset_eV": "The film's conduction edge less the substrate's.", "work_of_separation_J_per_m2": "The energy to part the interface into two relaxed slabs, with the film still strained.", "shortest_distance_across_A": "The shortest distance between an atom of the substrate and one of the film.", "interface_dipole_eV": "How far joining raises the film's levels against the substrate's, from where a common vacuum level puts them."}, "search": ["the learned potential PET-MAD, with D3's dispersion, relaxed 32 placings of 2 pairs of endings, and has a work of separation of 0.17 J/m² for this one", "AlSb(100) is made neutral by a partly filled outer plane, and ends, before relaxing and in 2 cells of its face, in Al, Sb₂ at 1.5 Å", "SrHCl ends, before relaxing and in one cell of its face, in Cl, Sr at 1.0 Å, H₂ at 2.4 Å"], "other_endings": ["in the same DFT with AlSb ending in Sb, Al₂ at 1.5 Å, which ranks 0.38 J/m² behind: valence offset −1.37 eV, conduction offset +2.12 eV, dipole +0.00 eV and work of separation 0.12 J/m², with a bare ionisation energy of 5.66 eV for AlSb and Cl–Sb nearest across (its joined cell's furthest atom, of Al, moved 0.65 Å; less sure, for states deep in a bare slab's gap)"], "bonding": "shortest distance across 3.57 Å (Cl–Al, the film's atom first); contacts within 1.17 times their covalent radii and 0.7 Å of both atoms' shortest: none", "structure": {"cell_A": [[0.0, 8.719, 0.0], [-8.719, 0.0, 0.0], [0.0, 0.0, 60.48]], "symbols": "Al Sb Sb Al Al Sb Sb Al Al Sb Sb Al Al Sb Sb Al Al Sb Sb Al Al Sb Sb Al Al Sb Sb Al Al Sb Sb Al Al Sb Sb Al Al Sb Sb Al Al Sb Sb Al Al Sb Sb Al Al Sb Sb Al Al Sb Sb Al Al Sb Sb Al Al Sb Sb Al Cl Sr H H Sr Cl Cl Sr H H Sr Cl Cl Sr H H Sr Cl Cl Sr H H Sr Cl Cl Sr H H Sr Cl Cl Sr H H Sr Cl Cl Sr H H Sr Cl Cl Sr H H Sr Cl Cl Sr H H Sr Cl Cl Sr H H Sr Cl Cl Sr H H Sr Cl Cl Sr H H Sr Cl Cl Sr H H Sr Cl Cl Sr H H Sr Cl Cl Sr H H Sr Cl", "substrate_atoms": 64, "positions_from_the_learned_potential_A": [[-8.71, 0.04, 8.45], [-6.8, 4.37, 7.71], [-1.9, 4.37, 7.71], [-6.52, 2.19, 9.29], [-2.18, 2.19, 9.29], [-8.71, 2.14, 10.89], [-8.71, 6.58, 10.89], [-0.0, 0.0, 12.42], [-0.0, 4.36, 12.42], [-6.54, 4.36, 13.97], [-2.18, 4.36, 13.97], [-6.54, 2.18, 15.51], [-2.18, 2.18, 15.51], [-8.72, 2.18, 17.05], [-8.72, 6.54, 17.05], [-8.72, 0.0, 18.59], [-8.72, 4.36, 18.59], [-6.54, 4.36, 20.13], [-2.18, 4.36, 20.13], [-6.54, 2.18, 21.67], [-2.18, 2.18, 21.67], [-8.72, 2.18, 23.21], [-8.72, 6.54, 23.21], [-8.72, 0.0, 24.75], [-0.0, 4.36, 24.75], [-6.57, 4.34, 26.29], [-2.14, 4.35, 26.31], [-6.55, 2.18, 27.9], [-2.2, 2.18, 27.91], [-0.01, 1.87, 29.48], [-8.66, 6.77, 29.42], [-8.7, 4.32, 28.72], [-4.35, 4.4, 8.45], [-2.44, 0.01, 7.71], [-6.26, 0.01, 7.71], [-2.16, 6.55, 9.29], [-6.54, 6.55, 9.29], [-4.35, 6.5, 10.89], [-4.35, 2.22, 10.89], [-4.36, 4.36, 12.42], [-4.36, 0.0, 12.42], [-2.18, 0.0, 13.97], [-6.54, 0.0, 13.97], [-2.18, 6.54, 15.51], [-6.54, 6.54, 15.51], [-4.36, 6.54, 17.05], [-4.36, 2.18, 17.05], [-4.36, 4.36, 18.59], [-4.36, 0.0, 18.59], [-2.18, 0.0, 20.13], [-6.54, 0.0, 20.13], [-2.18, 6.54, 21.67], [-6.54, 6.54, 21.67], [-4.36, 6.54, 23.21], [-4.36, 2.18, 23.21], [-4.36, 4.36, 24.75], [-4.36, 0.0, 24.75], [-2.22, 0.0, 26.3], [-6.5, 0.0, 26.29], [-2.16, 6.54, 27.89], [-6.5, 6.53, 27.85], [-4.34, 6.32, 29.47], [-4.39, 2.48, 29.5], [-4.39, 0.04, 28.73], [-8.39, 1.0, 52.77], [-7.52, 3.61, 51.55], [-0.54, 2.74, 50.09], [-6.65, 1.87, 50.09], [-8.39, 1.0, 48.63], [-7.51, 3.61, 47.49], [-8.39, 0.99, 45.36], [-7.52, 3.61, 44.24], [-0.54, 2.74, 42.77], [-6.64, 1.87, 42.77], [-8.39, 0.99, 41.29], [-7.51, 3.61, 40.17], [-8.39, 0.99, 38.04], [-7.51, 3.61, 36.88], [-0.53, 2.73, 35.45], [-6.64, 1.87, 35.42], [-8.39, 1.01, 33.93], [-7.51, 3.65, 32.8], [-4.9, 2.74, 52.77], [-4.03, 5.36, 51.55], [-5.77, 4.48, 50.09], [-3.16, 3.61, 50.09], [-4.9, 2.74, 48.63], [-4.03, 5.35, 47.49], [-4.9, 2.74, 45.36], [-4.03, 5.35, 44.24], [-5.77, 4.48, 42.77], [-3.16, 3.61, 42.77], [-4.9, 2.74, 41.29], [-4.03, 5.35, 40.17], [-4.9, 2.74, 38.04], [-4.04, 5.35, 36.88], [-5.78, 4.48, 35.43], [-3.16, 3.59, 35.45], [-4.9, 2.73, 33.91], [-4.0, 5.34, 32.91], [-6.64, 6.23, 52.77], [-5.77, 0.13, 51.55], [-7.52, 7.97, 50.09], [-4.9, 7.1, 50.09], [-6.65, 6.23, 48.63], [-5.77, 0.12, 47.49], [-6.64, 6.23, 45.36], [-5.77, 0.12, 44.24], [-7.52, 7.97, 42.77], [-4.9, 7.1, 42.77], [-6.64, 6.23, 41.29], [-5.77, 0.12, 40.17], [-6.64, 6.23, 38.04], [-5.78, 0.13, 36.88], [-7.51, 7.98, 35.43], [-4.92, 7.1, 35.44], [-6.65, 6.23, 33.93], [-5.79, 0.1, 32.76], [-3.16, 7.97, 52.77], [-2.28, 1.87, 51.55], [-4.03, 1.0, 50.09], [-1.42, 0.12, 50.09], [-3.16, 7.97, 48.63], [-2.28, 1.87, 47.49], [-3.16, 7.97, 45.36], [-2.28, 1.87, 44.24], [-4.03, 1.0, 42.77], [-1.41, 0.12, 42.77], [-3.16, 7.97, 41.29], [-2.28, 1.87, 40.17], [-3.16, 7.97, 38.04], [-2.29, 1.86, 36.89], [-4.04, 1.0, 35.43], [-1.42, 0.14, 35.45], [-3.17, 7.98, 33.97], [-2.27, 1.87, 32.83], [-1.41, 4.49, 52.77], [-0.54, 7.1, 51.55], [-2.29, 6.23, 50.09], [-8.39, 5.35, 50.09], [-1.42, 4.48, 48.63], [-0.54, 7.1, 47.49], [-1.41, 4.48, 45.36], [-0.54, 7.1, 44.24], [-2.29, 6.23, 42.77], [-8.39, 5.35, 42.77], [-1.41, 4.48, 41.29], [-0.54, 7.1, 40.17], [-1.41, 4.48, 38.04], [-0.54, 7.11, 36.87], [-2.3, 6.23, 35.47], [-8.37, 5.36, 35.45], [-1.41, 4.48, 34.02], [-0.58, 7.11, 32.93]], "relaxed_positions_A": [[-8.71, 0.04, 8.45], [-6.8, 4.37, 7.71], [-1.9, 4.37, 7.71], [-6.52, 2.19, 9.29], [-2.18, 2.19, 9.29], [-8.71, 2.14, 10.89], [-8.71, 6.58, 10.89], [0.0, 0.0, 12.42], [0.0, 4.36, 12.42], [-6.54, 4.36, 13.97], [-2.18, 4.36, 13.97], [-6.54, 2.18, 15.51], [-2.18, 2.18, 15.51], [-8.72, 2.18, 17.05], [-8.72, 6.54, 17.05], [-8.72, 0.0, 18.59], [-8.72, 4.36, 18.59], [-6.54, 4.36, 20.13], [-2.18, 4.36, 20.13], [-6.54, 2.18, 21.67], [-2.18, 2.18, 21.67], [-8.72, 2.18, 23.21], [-8.72, 6.54, 23.21], [-8.72, 0.0, 24.75], [0.0, 4.36, 24.75], [-6.55, 4.35, 26.29], [-2.17, 4.35, 26.31], [-6.55, 2.17, 27.89], [-2.19, 2.17, 27.9], [-0.01, 1.8, 29.53], [-8.7, 6.88, 29.47], [-8.66, 4.34, 29.41], [-4.35, 4.4, 8.45], [-2.44, 0.01, 7.71], [-6.26, 0.01, 7.71], [-2.16, 6.55, 9.29], [-6.54, 6.55, 9.29], [-4.35, 6.5, 10.89], [-4.35, 2.22, 10.89], [-4.36, 4.36, 12.42], [-4.36, 0.0, 12.42], [-2.18, 0.0, 13.97], [-6.54, 0.0, 13.97], [-2.18, 6.54, 15.51], [-6.54, 6.54, 15.51], [-4.36, 6.54, 17.05], [-4.36, 2.18, 17.05], [-4.36, 4.36, 18.59], [-4.36, 0.0, 18.59], [-2.18, 0.0, 20.13], [-6.54, 0.0, 20.13], [-2.18, 6.54, 21.67], [-6.54, 6.54, 21.67], [-4.36, 6.54, 23.21], [-4.36, 2.18, 23.21], [-4.36, 4.36, 24.75], [-4.36, 0.0, 24.75], [-2.19, 0.01, 26.3], [-6.53, 0.01, 26.29], [-2.18, 6.55, 27.85], [-6.53, 6.55, 27.83], [-4.36, 6.2, 29.48], [-4.38, 2.56, 29.54], [-4.45, 0.02, 29.54], [-8.38, 1.01, 52.87], [-7.51, 3.62, 51.66], [-0.54, 2.75, 50.19], [-6.64, 1.88, 50.19], [-8.39, 1.0, 48.73], [-7.51, 3.62, 47.59], [-8.38, 1.0, 45.46], [-7.51, 3.62, 44.34], [-0.54, 2.75, 42.87], [-6.64, 1.88, 42.87], [-8.38, 1.0, 41.4], [-7.51, 3.62, 40.27], [-8.38, 1.0, 38.15], [-7.51, 3.62, 37.04], [-0.52, 2.74, 35.57], [-6.64, 1.87, 35.55], [-8.38, 1.01, 34.08], [-7.5, 3.67, 32.91], [-4.9, 2.75, 52.87], [-4.02, 5.37, 51.66], [-5.77, 4.49, 50.19], [-3.16, 3.62, 50.19], [-4.9, 2.75, 48.73], [-4.02, 5.36, 47.59], [-4.9, 2.75, 45.46], [-4.02, 5.36, 44.34], [-5.77, 4.49, 42.87], [-3.15, 3.62, 42.87], [-4.9, 2.75, 41.4], [-4.02, 5.36, 40.27], [-4.9, 2.75, 38.15], [-4.03, 5.36, 37.03], [-5.77, 4.48, 35.57], [-3.16, 3.6, 35.58], [-4.89, 2.74, 34.08], [-4.0, 5.35, 33.03], [-6.64, 6.24, 52.87], [-5.77, 0.13, 51.66], [-7.51, 7.98, 50.19], [-4.9, 7.11, 50.19], [-6.64, 6.24, 48.73], [-5.77, 0.13, 47.59], [-6.64, 6.24, 45.46], [-5.77, 0.13, 44.34], [-7.51, 7.98, 42.87], [-4.9, 7.11, 42.87], [-6.64, 6.24, 41.4], [-5.77, 0.13, 40.27], [-6.64, 6.24, 38.15], [-5.77, 0.14, 37.04], [-7.5, 8.0, 35.57], [-4.91, 7.12, 35.59], [-6.63, 6.24, 34.13], [-5.76, 0.11, 32.85], [-3.15, 7.98, 52.87], [-2.28, 1.88, 51.66], [-4.02, 1.0, 50.19], [-1.41, 0.13, 50.19], [-3.16, 7.98, 48.73], [-2.28, 1.88, 47.59], [-3.15, 7.98, 45.46], [-2.28, 1.88, 44.34], [-4.02, 1.0, 42.87], [-1.41, 0.13, 42.87], [-3.15, 7.98, 41.4], [-2.28, 1.88, 40.27], [-3.15, 7.98, 38.15], [-2.28, 1.87, 37.04], [-4.04, 1.01, 35.57], [-1.4, 0.15, 35.58], [-3.16, 7.98, 34.15], [-2.27, 1.87, 32.94], [-1.41, 4.49, 52.87], [-0.54, 7.11, 51.66], [-2.28, 6.24, 50.19], [-8.39, 5.36, 50.19], [-1.41, 4.49, 48.73], [-0.54, 7.11, 47.59], [-1.41, 4.49, 45.46], [-0.54, 7.11, 44.34], [-2.28, 6.24, 42.87], [-8.38, 5.36, 42.87], [-1.41, 4.49, 41.4], [-0.54, 7.11, 40.27], [-1.41, 4.49, 38.15], [-0.53, 7.11, 37.03], [-2.28, 6.23, 35.6], [-8.37, 5.36, 35.59], [-1.41, 4.48, 34.15], [-0.56, 7.11, 33.05]], "largest_force_eV_per_A": 0.017}, "notes_on_the_results": {"warnings": ["AlSb's bare levels, and so the dipole, are those of its partly filled plane, and may be far from a real surface's. So may the line-up, where the crystals hardly bond.", "In the slab of SrHCl, the elements' potentials have shifted from the bulk's by amounts that differ by 0.25 eV, and their mean places its edges.", "The joined cell has rearranged, moving an atom of Al in AlSb by 1.5 Å, and another search could end elsewhere.", "Alone, the slab of AlSb has rearranged, moving an atom of Al by 1.6 Å, much as in the joined cell. Its bare levels are that slab's, and the work is measured against it."]}, "run_times": ["structure search with the learned potential PET-MAD and D3 (154 atoms): 282 s on 16 vCPUs (AMD EPYC).", "r²SCAN+rVV10 potentials and edges of a bulk crystal in our DFT code, 2 runs (2 to 6 atoms): 6 to 8 s each on 16 vCPUs (AMD EPYC).", "HSE06 band edges of a bulk crystal in our DFT code, 2 runs (2 to 6 atoms): 14 to 15 s each on 16 vCPUs (AMD EPYC, Intel Xeon).", "r²SCAN+rVV10 relaxation of a slab in our DFT code, 5 runs (64 to 154 atoms): 47 to 792 s each on 16 vCPUs (AMD EPYC, Intel Xeon).", "r²SCAN+rVV10 single point of a slab in our DFT code, 5 runs (64 to 154 atoms): 50 to 372 s each on 16 vCPUs (AMD EPYC, Intel Xeon)."]}